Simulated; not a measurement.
{"formula": "FrGdZnS3", "space_group": "Cmcm", "property": "band gap", "method": {"name": "HSE06, without phonons or spin–orbit coupling, but for the values that name the coupling", "program": "dft", "known_error": "In our tests on 150 semiconductors to which it gave 1 to 4 eV, HSE06 missed the measured gap by 0.3 eV on average, and was up to about 1 eV too narrow in ionic ones."}, "notes": ["Whether the gap is direct is judged in the zone of the magnetic cell, which is twice as large as the crystal's primitive cell and folds its bands.", "That is with the moments along c, and is only an estimate, since a magnet's band edges may be other states in the two methods.", "The remaining notes are on the crystal's structure and ground state.", "Nearly all the compounds of Fr from which the hull is built are copies of like elements' compounds, so a missing competing phase is likelier than usual.", "r²SCAN+rVV10 can choose the wrong magnetic order, or give one to a crystal that really has none."], "structure": {"cell": {"a": 4.033, "b": 15.574, "c": 10.632}, "sites": [["Fr", "4c", 0, 0.2618, 0.25], ["Gd", "4a", 0, 0, 0], ["Zn", "4c", 0, 0.5411, 0.25], ["S", "4c", 0, 0.9519, 0.25], ["S", "8f", 0, 0.3857, 0.562]], "relaxed_in": "r²SCAN+rVV10", "starting_structure": "a guess, made by putting other elements into another crystal's structure, with its cell estimated from like compounds, by learned potentials and a fit to DFT's volumes"}, "values": {"band_gap_eV": 3.63, "gap_type": "indirect", "least_direct_gap_eV": 3.69, "band_gap_with_spin_orbit_eV": 3.59}, "ground_state": {"method": "r²SCAN+rVV10", "program": "dft", "energy_above_hull_meV_per_atom": 0, "band_gap_eV": 3.04, "band_gap_with_spin_orbit_eV": 3.0, "magnetic_order": "antiferromagnetic"}, "notes_on_the_results": {"notes": ["The gap with spin–orbit coupling is HSE06's, less the 0.04 eV that the coupling takes from the gap in r²SCAN+rVV10 on this structure."]}, "run_times": {"this_property": ["HSE06 single point with band energies (24 atoms, 6 k-points, bands at 4 k-points, spin-polarised): 39 s on 32 vCPUs (Intel Xeon)."]}}